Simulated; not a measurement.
{"formula": "K2Cu2SeS", "space_group": "Amm2", "property": "band gap", "method": {"name": "HSE06, without phonons or spin–orbit coupling, but for the values that name the coupling", "program": "dft", "known_error": "In our tests on 80 compounds of Cu or Ag, HSE06 missed the measured gap by 0.35 eV on average, and was usually too narrow."}, "notes": ["Coordinates of k are in the reciprocal axes of the conventional cell."], "structure": {"cell": {"a": 4.888, "b": 4.723, "c": 14.391}, "sites": [["K", "2a", 0, 0, 0], ["K", "2b", 0.5, 0, 0.2987], ["Cu", "4c", 0.251, 0, 0.6424], ["Se", "2a", 0, 0, 0.7749], ["S", "2b", 0.5, 0, 0.5196]], "relaxed_in": "r²SCAN+rVV10", "starting_structure": "a guess, made by putting other elements into another crystal's structure, and relaxing or resizing it with learned potentials"}, "values": {"band_gap_eV": 2.55, "gap_type": "indirect", "valence_top_at": "zone-boundary point k = (0, 0, 1)", "conduction_bottom_at": "Γ", "least_direct_gap_eV": 2.63, "least_direct_gap_at": "Γ", "band_gap_with_spin_orbit_eV": 2.54}, "ground_state": {"method": "r²SCAN+rVV10", "program": "dft", "energy_above_hull_meV_per_atom": 27, "band_gap_eV": 1.66, "magnetic_order": "none"}, "notes_on_the_results": {"notes": ["The gap with spin–orbit coupling is HSE06's, less the 0.01 eV that the coupling takes from the gap in r²SCAN on this structure."]}, "run_times": {"this_property": ["HSE06 single point with band energies (6 atoms, 75 k-points, bands at 2 k-points): 20 s on 16 vCPUs (Intel Xeon).", "r²SCAN single point, 2 runs (6 atoms): 9 s (75 k-points) and 19 s (216 k-points) on 4 vCPUs (Intel Xeon).", "r²SCAN single point with band energies, 2 runs (6 atoms, 75 k-points): 15 s (bands at 8 k-points) and 17 s (bands at 63 k-points) on 4 vCPUs (Intel Xeon).", "r²SCAN+SOC single point with band energies (6 atoms, 75 k-points, with a search for the band edges over many further k-points): 14 s on 16 vCPUs (AMD EPYC).", "Together these used 13 vCPU-minutes.", "Of these, the runs added for a study of the band edges with spin–orbit coupling (methods run: r²SCAN, r²SCAN+SOC) used 7.7 vCPU-minutes.", "A calculation may also rest on runs that weren't added for it."]}}